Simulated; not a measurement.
{"formula": "Sr2La3Sn4", "space_group": "P2_1/c", "property": "orbital make-up of the electronic states", "method": {"name": "r²SCAN, with Löwdin's projections of the states", "program": "our DFT code", "known_error": "In our tests on 61 crystals, our DFT code and VASP agreed within 0.05 eV on a centre and 1 point on a share nine times in ten, but another choice of orbitals often changes a share by 10 to 60% of itself, and typically moves a centre by 0.1 eV, or by 0.3 for an early metal's d and 0.7 for a metal's p."}, "notes": ["Our DFT code projects the states on free atoms' orbitals, made orthogonal by Löwdin's method, and our own script averages over energy, so counts and shares are approximate.", "A shell's centre is the mean energy of the middle 80% of its filled states, over all its element's atoms, and its marks are the means around their 10% and 90% points. Its count includes its share of the bonds, so a formally empty shell has one too.", "Energies are from the Fermi level, and states are counted down to −12 eV, or −17 for La 5d, Sn 5s and Sn 5p. A shell may have gaps between its marks, so its centre is a mean and needn't be a level. Weight in a distant band can pull a mark far out, and the centre too.", "Densities of states are of both spins, and are converged to about 5%, except beside narrow peaks and in dips. Those at the Fermi level are averaged over about 0.1 eV, so beside a steep edge they take in its tail.", "The rest of the states lies in shells that aren't named, such as most elements' outer s, or in no orbital, as between the atoms. Most metals' empty p shells aren't projected on, so their neighbours' counts and shares take in part of that weight.", "The empty d shell of Sr is projected on for the shares, and not for the counts.", "The d shells of Sr and La are wide enough to take in part of the neighbours' states, so their weight in the filled states and at the Fermi level can be too high.", "The f shell of La is empty in the free atom, so its count is mixed in from other states, and its weight in the filled states and at the Fermi level depends much on the projection.", "These states are calculated without spin–orbit coupling, which would split Sn 5p.", "The remaining notes are on the crystal's structure and ground state.", "r²SCAN can give a metal moments that are too large, or that the real one lacks, and can choose the wrong order."], "caution": "The crystal's structure or ground state is in some doubt; see the notes after the results.", "structure": {"cell": {"a": 8.724, "b": 8.854, "c": 8.475, "beta": 106.5}, "sites": [["Sr", "4e", 0.3038, 0.1822, 0.4241], ["La", "2a", 0, 0, 0], ["La", "4e", 0.2561, 0.6723, 0.2473], ["Sn", "4e", -0.0007, 0.1213, 0.6263], ["Sn", "4e", 0.4155, 0.5348, 0.6291]], "relaxed_in": "r²SCAN", "starting_structure": "a guess, made by putting other elements into another crystal's structure, and relaxing or resizing it with learned potentials"}, "values": {"filled_shells": {"La 5d": {"electrons_per_atom": 2.1, "centre_eV": -1.92, "lower_mark_eV": -5.9, "upper_mark_eV": -0.5}, "La 4f": {"electrons_per_atom": 0.1, "centre_eV": -1.28, "lower_mark_eV": -3.7, "upper_mark_eV": -0.4}, "Sn 5s": {"electrons_per_atom": 1.5, "centre_eV": -7.11, "lower_mark_eV": -8.1, "upper_mark_eV": -5.5}, "Sn 5p": {"electrons_per_atom": 3.3, "centre_eV": -1.75, "lower_mark_eV": -3.3, "upper_mark_eV": -0.8}}, "states_at_the_fermi_level_per_eV_per_atom": 0.34, "mean_states_per_eV_per_atom_in_ranges_from_the_fermi_level": {"−1.5 to 0 eV": 0.71, "−0.3 to 0 eV": 0.28, "0 to 0.3 eV": 0.75, "0 to 1.5 eV": 0.91}, "shares_at_the_fermi_level_percent": {"La 5d": 56, "Sn 5p": 20, "Sr 4d": 13, "La 4f": 4, "Sn 5s": 1, "the rest": 6}, "states_at_the_fermi_level_per_eV_per_atom_of_its_element": {"Sr 4d": 0.2, "La 5d": 0.58, "La 4f": 0.043, "Sn 5s": 0.011, "Sn 5p": 0.15}}, "ground_state": {"method": "r²SCAN", "program": "our DFT code", "energy_above_hull_meV_per_atom": 0, "magnetic_order": "ferromagnetic", "kind_of_order_is_decided_in_this_method": false}, "notes_on_the_results": {"notes": ["Within 1.5 eV of the Fermi level the density of states, per eV and atom and averaged over about 0.1 eV, is highest (2.03) at the upper end of that range. Within 1.5 eV of the Fermi level it is lowest (0.20) at −0.45 eV.", "The remaining notes are on the crystal's structure and ground state.", "The magnetic order is undecided, since the lowest states are too close to rank with confidence."]}, "run_times": {"this_property": ["Our DFT code, r²SCAN single point with density of states, 2 runs (18 atoms, 100 k-points, 8×8×8 k-mesh for the density of states, spin-polarised): 7.2 to 8.0 min each on 16 vCPUs (AMD EPYC).", "Of these, the runs added for the analysis of the shells (methods run: r²SCAN) used 1.9 vCPU-hours.", "Of these, the runs added for the analysis of the Fermi level (methods run: r²SCAN) used 2.1 vCPU-hours.", "A calculation may also rest on runs that weren't added for it."]}}